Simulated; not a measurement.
{"property": "how strain changes a point defect's energies", "host": "3C-SiC", "formula": "SiC", "defect": "B on a site of Si paired with an interstitial H", "symbol": "B_Si–H_i", "method": "Plane-wave PAW DFT, in a supercell of 256 sites with one k-point away from Γ, Gaussian smearing of 0.01 eV and no symmetry, at 0 K and without vibrations, dispersion or spin–orbit coupling. Each charge starts from its own lowest site, structure and spin, which a search of many sites, rebonded shapes and random moves had found in r²SCAN and HSE06, without strain and with an older build. HSE06 relaxed the atoms to 0.005 eV/Å without strain, and to 0.01 at each strain of the series. DD-r²SCAN and r²SCAN each moved the atoms again, without strain. Each method has its own lattice and elastic constants, and its cutoff's middle is 510 eV in HSE06, 570 eV in DD-r²SCAN and 570 eV in r²SCAN. DD-r²SCAN is a dielectric-dependent global hybrid on r²SCAN, whose 15.3% of exact exchange is the inverse of r²SCAN's optical permittivity. G₀W₀ gives only the slope of the host's gap, on r²SCAN's orbitals and lattice and among 6×6×6 k-points. Each relaxed cell was searched for lower electronic states. A strained one starts from the unstrained structure and magnetic order, so another form may come lower under strain. Dipoles come from the stress less the perfect supercell's, averaged over the defect's own symmetry.", "known_error": "Against measurements, and as a share of their mean size, HSE06 missed the volumes of 12 dopants in Si, Ge, GaAs and diamond by 20% on average, the pressure shifts of 16 levels in Si, Ge, GaAs and InP by 19%, and the traceless dipoles of 6 defects in Si and diamond by 26%, with every clear sign right. Most of those levels' shifts are largely the band's own. No other host was checked, and so no oxide or nitride.", "definitions": "Strain and stress are positive in tension. The conventional cell's a lies along x and its b in the plane of x and y, and tensors are listed as xx, yy, zz, yz, xz and xy. The elastic dipole is minus the formation energy's slope in the strain, with the atoms' chemical potentials fixed. The relaxation volume is that energy's slope in the pressure, where 1 Å³ is 6.24 meV/GPa. It's the crystal's change of volume at a fixed number of sites. An atom's listed neighbours are only its nearest, and may leave out bonds that are over about a tenth longer. Under biaxial strain the crystal is a film on the named plane with a free face, and under uniaxial stress a bar along the named direction with free sides, both by linear elasticity. Slopes are for the printed orientation under each equivalent plane or direction. The series takes at each sign the one that lowers the energy most, as if the defect could turn.", "notes": [], "host_crystal": {"space_group": "F-43m", "a_b_c_Å": {"HSE06": [4.349, 4.349, 4.349], "DD-r²SCAN": [4.344, 4.344, 4.344], "r²SCAN": [4.357, 4.357, 4.357]}, "volume_per_atom_Å3": {"HSE06": 10.28, "DD-r²SCAN": 10.25, "r²SCAN": 10.34}, "bulk_modulus_GPa": {"HSE06": 232, "DD-r²SCAN": 235, "r²SCAN": 226}, "elastic_constants_in_HSE06_GPa": {"C11": 416, "C12": 140, "C44": 259}, "band_gap_eV": {"HSE06": 2.22, "DD-r²SCAN": 2.6, "r²SCAN": 1.72}, "gap_under_pressure_meV_per_GPa": {"HSE06": -2.6, "DD-r²SCAN": -1.9, "r²SCAN": -2.8, "G₀W₀": -0.7}}, "states": [{"charge": 0, "net_spin_μB": 0, "structure_in_HSE06": {"point_group_within_0.04_Å": "3m", "in_words": "One B has 1 H at 1.57 Å and 3 C at 1.64 Å, and lies 0.52 Å from a site of Si, which in the perfect crystal has 4 neighbours at a mean 1.88 Å. One H lies between the sites, with 1 C at 1.08 Å.", "nearest_atoms_Å": ["B -0.45 -0.45 -0.45", "H 0.45 0.45 0.45", "C 1.08 1.08 1.08", "C -1.20 -1.20 0.81", "C 0.81 -1.20 -1.20", "C -1.20 0.81 -1.20"]}, "Bader_charges_and_volumes_in_HSE06": "B +1.83 e and 3.0 Å³; H -0.07 e and 3.2 Å³; the perfect host's C -2.86 e and 16.3 Å³; the perfect host's Si +2.86 e and 4.3 Å³", "elastic_dipole_eV": {"HSE06": [-2.0, -2.0, -2.0, 6.2, 6.2, 6.2], "DD-r²SCAN": [-1.9, -1.9, -1.9, 6.3, 6.3, 6.3], "r²SCAN": [-1.9, -1.9, -1.9, 6.1, 6.1, 6.1]}, "relaxation_volume_Å3": {"HSE06": -1.4, "DD-r²SCAN": -1.3, "r²SCAN": -1.4}, "slopes_of_the_formation_energy": {"meV_per_%_of_biaxial_strain": {"(0 0 1), (0 1 0), (1 0 0)": {"HSE06": 27, "DD-r²SCAN": 26, "r²SCAN": 26}}, "meV_per_%_of_strain_under_uniaxial_stress": {"[1 1 0], [0 1 1], [1 0 1]": {"HSE06": -45, "DD-r²SCAN": -46, "r²SCAN": -44}, "[1 -1 0], [1 0 -1], [0 1 -1]": {"HSE06": 73, "DD-r²SCAN": 73, "r²SCAN": 72}}}}], "agreement_of_the_methods": "Each of the defect's volumes and slopes has 3 methods. Of the 4 that aren't close to zero, they agree on every sign, and their range is a median 3% of the largest size.", "series_in_HSE06": {"hydrostatic_pressure": {"volume_change_%": [-1.5, 0.0, 1.5], "pressure_GPa": [3.59, 0.0, -3.37], "band_gap_eV": [2.214, 2.224, 2.232], "charge_0": {"change_in_formation_energy_meV": [-32, 0, 28], "mean_distance_from_B_to_its_1_nearest_H_Å": [1.552, 1.569, 1.587], "mean_distance_from_H_to_its_1_nearest_C_Å": [1.079, 1.082, 1.084]}}, "biaxial_strain_on_(0 0 1)_unless_another_is_named": {"strain_%": [-2.0, -1.0, 0.0, 1.0, 2.0], "stress_GPa": [-9.89, -4.78, 0.0, 4.47, 8.65], "volume_change_per_unit_strain": 1.33, "band_gap_eV": [2.02, 2.123, 2.224, 2.052, 1.89], "charge_0": {"change_in_formation_energy_meV": [-76, -32, 0, 22, 37], "mean_distance_from_B_to_its_1_nearest_H_Å": [1.553, 1.558, 1.569, 1.587, 1.608], "mean_distance_from_H_to_its_1_nearest_C_Å": [1.081, 1.081, 1.082, 1.084, 1.086]}}, "uniaxial_stress_along_[1 1 0]_unless_another_is_named": {"strain_%": [-1.0, 0.0, 1.0], "stress_GPa": [-5.02, 0.0, 4.76], "volume_change_per_unit_strain": 0.7, "band_gap_eV": [2.122, 2.224, 2.128], "charge_0": {"direction": ["[1 -1 0]", null, "[1 1 0]"], "change_in_formation_energy_meV": [-74, 0, -49], "mean_distance_from_B_to_its_1_nearest_H_Å": [1.572, 1.569, 1.591], "mean_distance_from_H_to_its_1_nearest_C_Å": [1.081, 1.082, 1.084]}}}, "run_times": ["HSE06 relaxation and search for lower states of the perfect supercell, in the DFT code (256 atoms): 37 s on one H200.", "HSE06 relaxation and search for lower states, in the DFT code (257 atoms): 32 s on one H200.", "HSE06 relaxations and searches for lower states under strain of the perfect supercell, in the DFT code, 3 runs (256 atoms): 50 to 97 s each on one H200.", "HSE06 relaxations and searches for lower states under strain of the perfect supercell, in the DFT code (256 atoms): 57 s on one H100.", "HSE06 relaxations and searches for lower states under strain, in the DFT code (257 atoms): 208 s on one H200.", "DD-r²SCAN relaxation and search for lower states of the perfect supercell, in the DFT code (256 atoms): 44 s on one H200.", "DD-r²SCAN relaxation and search for lower states, in the DFT code (257 atoms): 40 s on one H200.", "r²SCAN relaxation and search for lower states of the perfect supercell, in the DFT code (256 atoms): 160 s on 8 vCPUs (AMD EPYC).", "r²SCAN relaxation and search for lower states, in the DFT code (257 atoms): 169 s on 8 vCPUs (AMD EPYC)."]}